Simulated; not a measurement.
{"film": "amorphous In–Ga oxide (In:Ga = 1:2)", "defect": "one added F", "series": "Added F atoms in amorphous In–Ga oxide (In:Ga = 1:2), from site to site", "method": "Plane-wave PAW DFT in our DFT code, at the one k-point (¼, ¼, ¼) and at the film's own fixed lattice. r²SCAN found the structures, with the middle of a smooth cutoff at 330 eV in the searches and then at 540 eV. HSE06, DD-PBE0 and HISS are single points at those structures, at 510 eV. DD-PBE0 has 1/ε∞ = 0.284 of exact exchange, by the film's calculated ε∞, and HISS is a double range-separated hybrid. An even number of electrons was relaxed without spin, and then tested for a lower magnetic state in r²SCAN, but not in the hybrids. \"HSE06, relaxed\" is no single point, but has each structure converged again in HSE06. At each charge DFT relaxed starting structures about the site. Where a first round of those gave a form of the wanted sort, with an even number of electrons, a learned potential proposed more. The lowest form of that sort was taken, which needn't be the lowest in the cell. Where hops were searched, it then settled, step by step, into any lower minimum that it reaches with its charge kept, either over less than 0.2 eV or, if that minimum is no hop away, by a way no higher than its lowest hop. The film wasn't annealed about it. Only the ion F⁻ was searched, between the film's atoms or in the place of an O that it pushes out. The first starts lay within about 3.5 Å of the chosen O, and were followed wherever they relaxed to. A hop moves the defect by over 1.5 Å, or changes which anions are bonded to each other. It keeps its charge all the way, and in r²SCAN has a barrier back of at least 0.15 eV. Ways on which the charge leaves for a band weren't aimed at, and don't count. A move of under 2.5 Å counts only if the ion both loses a metal and gains one. Changing places with an O was hardly searched. A hop may only cross the void that it's in, and leaving that can take several times as much, so the lowest doesn't show how mobile it is. A hop's barrier is r²SCAN's highest saddle over the start, with no zero-point energy or correction for images. Where it has several, those within 0.1 eV of that one were tested too, and some lower ones, as where its prefactor is large. Its rate adds the waiting time over any of them that lengthens the wait by a quarter or more in some method. An untested one may still be the slowest. A rate is along that one way, and counts no time in any minimum but the start. A hop's end may fall further. A single hop may be undone, so these aren't the activation energies of diffusion. Climbing-image nudged elastic bands (NEBs) ran towards the likeliest neighbouring minima. A saddle was sought at each hump, and any that converged was relaxed down both sides, until saddles, or NEBs with no hump, joined the two ends, or a few rounds had run. The lowest hops found are given, with each sort of end in turn. Rates are from harmonic transition-state theory with quantum modes and no thermal expansion, times Skodje and Truhlar's tunnelling factor for a parabolic barrier. A prefactor is one saddle's rate divided by exp(−barrier/kT), so it includes the zero-point energy, which the barrier leaves out. Every method's rate has r²SCAN's prefactor, in which any other mode within 15 cm⁻¹ of zero counts as 15. The modes are the whole cell's, at the lower cutoff. Structures and charges are r²SCAN's. A way that was still unjoined after a few rounds of NEBs was dropped, unless those put it under every joined hop, in which case more were run. In, Ga and Zn count as bonded to O, F or N within 2.65, 2.35 and 2.5 Å, and to Cl within 0.35 more. Two anions are bonded within 2.1 Å, or 2.3 with Cl. A metal's count of O leaves out an added O₂. Its bond to O is broken or made if it passes that length by 0.15 Å on both sides.", "film's_making": "The film is modelled by 8 cubic, periodic and stoichiometric cells of 180 atoms, with no surface and no hydrogen of their own. A learned potential cooled each from a melt, at 10 K/ps from 1,900 to 700 K, at no pressure. r²SCAN relaxed the cells to zero pressure, though a cube keeps a shear stress of about 1 GPa, and aged them: it put a vacancy (neutral, and +2) or a proton at each O, or a hydride beside each metal atom, relaxed, undid that and relaxed again, and kept any form that was over 0.04 eV lower with no O–O or metal–metal bond. A wider search can still find lower ones. A sputtered or ALD film isn't made so, and its structure may differ.", "known_errors": "At 14 sites of seven such defects in two compositions, r²SCAN's search was repeated with about twice the starts and paths. Two, of F and Cl in an O's place, found lower starts and hadn't ended. Of the others' 14 lowest barriers, eight stayed within 0.05 eV, and six fell, by 3 to 23%, so a lower hop is often missed. Converged again in cells four times as large, in r²SCAN at the lower cutoff, 13 barriers moved by 0.06 eV (root mean square; 4% of their mean), and one of them by about 20%. Another, which moves 26 atoms, didn't converge there. At the same structures, 94 r²SCAN barriers, none of them O₂'s, differed in VASP by 0.05 eV (root mean square; 4% of their mean), and the oxide ion's by 9%. Against the RPA at the same structures, 131 barriers of F, Cl, N₂ and the oxide ion differed by 8% in r²SCAN, 4% in HSE06, 5% in DD-PBE0 and 14% in HISS (root mean squares, over their mean of 1.3 eV). These defects' prefactors weren't tested, and nor was the harmonic approximation.", "lab_check": "We know of no measured barrier or rate that is surely this defect's, so these values are unchecked.", "cell": {"atoms": "In24 Ga48 O108", "side_Å": 13.07, "film's_density_g/cm³": 5.82}, "site": "cell 6, site 92, an O that was chosen at random, apart from its cell's others", "charges": [{"charge": "−1", "start": {"it_is": "a fluoride ion", "its_anions": [{"atom": "F", "its_metals_(and_how_many_O_each_has)": "Ga at 1.94 Å (4 O), In at 2.28 Å (5 O)", "Bader_charge_e": -0.81}]}, "search": "21 relaxations at neighbouring places, 35 NEBs and 17 saddles, some of which may be the same", "hops": [{"hop": "F moves to another place", "its_move_Å": 3.45, "its_metals": {"kept": "none", "lost": "InGa", "gained": "In3"}, "saddles_on_the_way": 2, "film's_change": {"furthest_move": "F by 3.45 Å", "move_over_0.5_Å": "1 F, 5 O, 2 Ga and 2 In", "bonds_broken": "4 In–O and 3 Ga–O", "bonds_made": "3 In–O and 2 Ga–O"}, "saddle": {"its_unstable_mode_moves_most": "F", "its_anions": [{"atom": "F", "its_metals_(and_how_many_O_each_has)": "In at 2.09 Å (4 O), In at 2.36 Å (5 O), In at 2.57 Å (6 O)", "Bader_charge_e": -0.8}], "atoms_within_3.5_Å_of_the_moving_F_xyz": "F 0.00 0.00 0.00; In 0.86 -1.61 1.04; In -0.57 1.19 -1.96; O 0.04 0.04 2.46; O 0.09 -0.72 -2.45; In -1.88 0.72 1.59; O -2.00 1.54 -0.52; O 2.80 0.19 -0.85; O -2.65 -1.19 1.06; In -0.82 -2.51 -1.90; O 0.76 -3.18 -0.46; In 1.84 1.21 2.52; O 2.61 -0.95 1.89; O 1.47 1.86 -2.40; O -2.45 -1.13 -2.09; In 2.02 -0.31 -2.79", "imaginary_wavenumber_cm⁻¹": 52}, "end": {"it_is": "a fluoride ion", "its_anions": [{"atom": "F", "its_metals_(and_how_many_O_each_has)": "In at 2.07 Å (4 O), In at 2.32 Å (5 O), In at 2.51 Å (6 O)", "Bader_charge_e": -0.8}]}, "end_over_the_start_eV": {"r²SCAN": 1.64, "HSE06": 1.58, "DD-PBE0": 1.55, "HISS": 1.45, "HSE06, relaxed": 1.58}, "barrier_eV": {"r²SCAN": 1.81, "HSE06": 1.77, "DD-PBE0": 1.76, "HISS": 1.71, "HSE06, relaxed": 1.77}, "barrier's_range_across_methods": {"eV": 0.09, "percent_of_their_mean": 5}, "zero-point_change_eV": -0.01, "rates": {"100 °C": {"prefactor_THz": 290.0, "log10_of_the_rate_per_second": {"r²SCAN": -9.9, "HSE06": -9.4, "DD-PBE0": -9.3, "HISS": -8.6, "HSE06, relaxed": -9.5}, "range_in_decades": 1.3}, "250 °C": {"prefactor_THz": 340.0, "log10_of_the_rate_per_second": {"r²SCAN": -2.9, "HSE06": -2.5, "DD-PBE0": -2.4, "HISS": -1.9, "HSE06, relaxed": -2.5}, "range_in_decades": 0.9}, "400 °C": {"prefactor_THz": 370.0, "log10_of_the_rate_per_second": {"r²SCAN": 1.1, "HSE06": 1.3, "DD-PBE0": 1.4, "HISS": 1.8, "HSE06, relaxed": 1.3}, "range_in_decades": 0.7}}}, {"hop": "F moves to another place", "its_move_Å": 2.67, "its_metals": {"kept": "Ga", "lost": "In", "gained": "InGa"}, "saddles_on_the_way": 1, "film's_change": {"furthest_move": "F by 2.67 Å", "move_over_0.5_Å": "1 F, 5 O and 1 Ga", "bonds_broken": "2 In–O and 2 Ga–O", "bonds_made": "3 In–O and 2 Ga–O"}, "saddle": {"its_unstable_mode_moves_most": "F", "its_anions": [{"atom": "F", "its_metals_(and_how_many_O_each_has)": "Ga at 1.97 Å (4 O), In at 2.13 Å (6 O), Ga at 2.18 Å (4 O)", "Bader_charge_e": -0.81}], "atoms_within_3.5_Å_of_the_moving_F_xyz": "F 0.00 0.00 0.00; Ga -1.41 0.98 -0.98; In 1.13 -1.68 0.65; Ga 0.67 1.63 1.28; O 1.27 0.00 2.01; O -0.95 2.21 0.48; O -0.16 0.87 -2.29; O -2.53 0.03 0.17; O -0.48 -2.52 -0.50; O 2.50 -0.77 -0.79; O 2.00 2.08 0.03; Ga -2.53 0.96 1.74; In -2.51 -2.07 -0.18; Ga 3.27 0.74 -0.05", "imaginary_wavenumber_cm⁻¹": 55}, "end": {"it_is": "a fluoride ion", "its_anions": [{"atom": "F", "its_metals_(and_how_many_O_each_has)": "Ga at 2.10 Å (4 O), In at 2.18 Å (5 O), Ga at 2.30 Å (5 O)", "Bader_charge_e": -0.81}]}, "end_over_the_start_eV": {"r²SCAN": 1.52, "HSE06": 1.68, "DD-PBE0": 1.71, "HISS": 1.86, "HSE06, relaxed": 1.67}, "barrier_eV": {"r²SCAN": 2.0, "HSE06": 2.07, "DD-PBE0": 2.07, "HISS": 2.11}, "barrier's_range_across_methods": {"eV": 0.11, "percent_of_their_mean": 5}, "zero-point_change_eV": -0.01, "rates": {"100 °C": {"prefactor_THz": 44.0, "log10_of_the_rate_per_second": {"r²SCAN": -13.3, "HSE06": -14.3, "DD-PBE0": -14.4, "HISS": -14.8}, "range_in_decades": 1.5}, "250 °C": {"prefactor_THz": 48.0, "log10_of_the_rate_per_second": {"r²SCAN": -5.5, "HSE06": -6.2, "DD-PBE0": -6.3, "HISS": -6.6}, "range_in_decades": 1.1}, "400 °C": {"prefactor_THz": 49.0, "log10_of_the_rate_per_second": {"r²SCAN": -1.2, "HSE06": -1.8, "DD-PBE0": -1.8, "HISS": -2.1}, "range_in_decades": 0.8}}, "notes": ["At the saddle, a run in relaxed HSE06 failed."]}], "barriers_of_the_other_hops_that_were_found,_in_r²SCAN_at_the_lower_cutoff_eV": [2.29, 2.4]}], "note_on_the_runs": "A run of rough relaxations has up to four, with the time of all and the steps of the longest.", "run_times": ["rough r²SCAN relaxations of a search, in our DFT code, 6 runs (181 atoms): 145 to 895 s each on 4 vCPUs (AMD EPYC 9755).", "rough r²SCAN bands, with their saddles and descents, in our DFT code, 35 runs (181 atoms): 216 to 5,413 s each on 4 vCPUs (AMD EPYC, AMD EPYC 9755, Intel Xeon).", "r²SCAN saddle search and single point, in our DFT code, 2 runs (181 atoms): 221 to 260 s each on 8 vCPUs (AMD EPYC, Intel Xeon).", "single points in HSE06, DD-PBE0, HISS, with the search for lower states, in our DFT code, 4 runs (181 atoms): 40 to 48 s each on one H100.", "HSE06 saddle search and single point, in our DFT code (181 atoms): 30 s on one H100.", "r²SCAN relaxation and single point, in our DFT code, 2 runs (181 atoms): 224 to 311 s each on 8 vCPUs (AMD EPYC, Intel Xeon).", "HSE06 relaxation and single point, in our DFT code, 2 runs (181 atoms): 24 to 25 s each on one H100.", "the whole cell's rough r²SCAN force constants, by finite differences, in our DFT code, 4 runs (181 atoms): 224 to 229 s each on one H100.", "single points in r²SCAN, HSE06, DD-PBE0, HISS, with the search for lower states, in our DFT code, 2 runs (181 atoms): 45 to 80 s each on one H100."]}